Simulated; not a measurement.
{"title": "Ordered monolayers of R–COOH (R = 1H,1H,2H,2H-perfluorohexyl) on bare Au(111)", "method": "Plane-wave PAW DFT in VASP 6.6.1, at 0 K with no vibrations. rev-vdW-DF2 relaxed the structures, and r²SCAN+rVV10, optB88-vdW and BEEF-vdW are single points on those. The three vdW-DFs use VASP's recommended PAW datasets at 500 eV, and r²SCAN+rVV10 harder ones at 600 eV. The single points have real-space projectors, a dipole correction and on a metal a finer mesh of k-points than the relaxations. Smearing is Gaussian, of 0.15 eV on a metal and otherwise 0.03, and energies are extrapolated to none. At each density, rigid molecules with extended chains were packed from random starts, the learned potential PET-MAD-S with D3 relaxed and varied the best of those, and DFT relaxed the lowest few. The free molecule is the lowest of up to four conformers, with its chain extended.", "known_errors": "This kind of calculation missed our marks against measured monolayers, each of which was compared at its measured density, or else at the one with the lowest energy per molecule. For 33 layers the change of work function was off by 0.5 to 0.6 eV (69 to 87%, by the functional), mostly too negative, which is about as poor as guessing one value. Only 8 of those were measured from a clean face, and there rev-vdW-DF2 was off by 0.4 eV (56%). The tilts of 22 were off by 23° (109%), mostly too large. The thicknesses of 13 were off by 18%, and the densities of 18 by 19%, both mostly too small. The energies are unchecked. A second, harder search of 55 random layers found a packing over 0.1 eV lower for 3 of them, by up to 0.3 eV (16%). It moved their changes of work function, which depend strongly on the packing, by about 0.14 eV (12%) on average, and by up to 1.6 eV. Finer k-points moved 16 layers' energies by at most 0.02 eV (0.3% on average). The layer is a perfect crystal with at most three molecules in its cell, on a flat face. So small a cell can space the heads unevenly, which overstates a layer's crowding. A real layer has disordered chains, domains and pinholes, and may rebuild the face, as thiolates do on Cu, Ag and Au by binding adatoms. The search started from the stated form of the head, with acidic protons free to move, so another form may be lower. No barrier to forming the layer, or to its falling apart, was calculated. The energies leave out the entropy that a gas loses on binding, and any solvent, so they don't by themselves say which density forms. ", "face": {"name": "bare Au(111)", "made": "The slab was cut from the bulk crystal, with 4 atomic layers. The lowest 2 are held at the bulk's places. It keeps the lattice constants of r²SCAN+rVV10, and was relaxed again in each layer's own cell.", "caveat": "The slab lacks the real face's herringbone reconstruction."}, "molecule": {"formula": "C₇H₅F₉O₂", "smiles": "OC(=O)CCC(F)(F)C(F)(F)C(F)(F)C(F)(F)F", "R": "1H,1H,2H,2H-perfluorohexyl"}, "equation": "R–COOH → RCOO* + ½ H₂", "notation": "* marks what is on the face, and a negative energy is downhill from the clean face and the gas. A tilt is from the face's normal, and the thickness runs from the clean face's highest atom to each molecule's highest, both other than H, and is averaged over the cell's molecules. The change of work function is that of the vacuum level over the face, against that under the slab.", "layers": [{"molecules_per_nm²": 3.43, "area_per_molecule_Å²": 29.1, "molecules_in_the_cell": 1, "k_points": "8×8", "energy_of_the_equation_per_molecule_eV": {"rev-vdW-DF2": -0.13, "r²SCAN+rVV10": -0.32, "optB88-vdW": -0.45, "BEEF-vdW": 0.04}, "energy_per_area_in_rev-vdW-DF2_eV_per_nm²": -0.5, "change_of_work_function_eV": {"rev-vdW-DF2": 1.0, "r²SCAN+rVV10": 1.14, "optB88-vdW": 1.07, "BEEF-vdW": 1.25}, "work_function_of_the_clean_slab_eV": {"rev-vdW-DF2": 5.47, "r²SCAN+rVV10": 5.28, "optB88-vdW": 5.49, "BEEF-vdW": 5.37}, "tilt_of_each_tail_degrees": [40], "thickness_Å": 10.0, "gauche_bonds_within_the_cell's_tails": 0, "each_molecule's_bonds_to_the_face_Å": ["O–Au 2.25, O–Au 2.25"], "packings_relaxed_with_the_potential": 77, "DFT's_other_packings_above_it_eV_per_molecule": [0.04, 0.05]}, {"molecules_per_nm²": 2.75, "area_per_molecule_Å²": 36.4, "molecules_in_the_cell": 1, "k_points": "6×9", "energy_of_the_equation_per_molecule_eV": {"rev-vdW-DF2": -0.11, "r²SCAN+rVV10": -0.31, "optB88-vdW": -0.41, "BEEF-vdW": 0.1}, "energy_per_area_in_rev-vdW-DF2_eV_per_nm²": -0.3, "change_of_work_function_eV": {"rev-vdW-DF2": 0.07, "r²SCAN+rVV10": 0.18, "optB88-vdW": 0.11, "BEEF-vdW": 0.28}, "work_function_of_the_clean_slab_eV": {"rev-vdW-DF2": 5.48, "r²SCAN+rVV10": 5.28, "optB88-vdW": 5.49, "BEEF-vdW": 5.37}, "tilt_of_each_tail_degrees": [58], "thickness_Å": 8.8, "gauche_bonds_within_the_cell's_tails": 0, "each_molecule's_bonds_to_the_face_Å": ["O–Au 2.24, O–Au 2.24"], "packings_relaxed_with_the_potential": 68, "DFT's_other_packings_above_it_eV_per_molecule": [0.0, 0.07]}, {"molecules_per_nm²": 2.29, "area_per_molecule_Å²": 43.7, "molecules_in_the_cell": 1, "k_points": "5×8", "energy_of_the_equation_per_molecule_eV": {"rev-vdW-DF2": -0.15, "r²SCAN+rVV10": -0.34, "optB88-vdW": -0.47, "BEEF-vdW": 0.08}, "energy_per_area_in_rev-vdW-DF2_eV_per_nm²": -0.3, "change_of_work_function_eV": {"rev-vdW-DF2": 0.58, "r²SCAN+rVV10": 0.67, "optB88-vdW": 0.62, "BEEF-vdW": 0.74}, "work_function_of_the_clean_slab_eV": {"rev-vdW-DF2": 5.48, "r²SCAN+rVV10": 5.29, "optB88-vdW": 5.5, "BEEF-vdW": 5.38}, "tilt_of_each_tail_degrees": [69], "thickness_Å": 7.2, "gauche_bonds_within_the_cell's_tails": 0, "each_molecule's_bonds_to_the_face_Å": ["O–Au 2.21, O–Au 2.28"], "packings_relaxed_with_the_potential": 78, "DFT's_other_packings_above_it_eV_per_molecule": [0.11, 0.13]}], "between_the_densities": {"molecules_per_nm²_with_the_lowest_energy_per_molecule": {"rev-vdW-DF2": 2.29, "r²SCAN+rVV10": 2.29, "optB88-vdW": 2.29, "BEEF-vdW": 3.43}, "one_density_is_within_0.05_eV_of_the_lowest_in_every_method": true, "energy_of_each_added_molecule_eV": {"from 2.29 to 2.75 per nm²": {"rev-vdW-DF2": 0.1, "r²SCAN+rVV10": -0.2, "optB88-vdW": -0.1, "BEEF-vdW": 0.2}, "from 2.75 to 3.43 per nm²": {"rev-vdW-DF2": -0.2, "r²SCAN+rVV10": -0.4, "optB88-vdW": -0.6, "BEEF-vdW": -0.2}}, "note": "An added molecule's energy is a small difference between two layers, which magnifies their errors several times."}, "structure_of_one_layer": {"molecules_per_nm²": 3.43, "cell_Å": [[5.799, 0.0, 0.0], [2.899, 5.022, 0.0], [0.0, 0.0, 36.0]], "atoms_Å": ["Au 4.35 4.18 1.00 held", "Au 5.80 3.35 3.37 held", "Au 7.25 2.55 5.72", "Au 2.90 1.75 8.09", "Au 2.90 1.67 1.00 held", "Au 4.35 0.84 3.37 held", "Au 5.80 0.03 5.73", "Au 4.34 4.28 8.16", "Au 7.25 4.18 1.00 held", "Au 2.90 3.35 3.37 held", "Au 4.34 2.55 5.72", "Au 5.80 1.77 8.09", "Au 5.80 1.67 1.00 held", "Au 1.45 0.84 3.37 held", "Au 2.90 0.01 5.78", "Au 7.25 4.28 8.15", "O 4.04 4.04 10.38", "C 2.90 3.83 10.90", "O 1.75 4.00 10.36", "C 2.93 3.24 12.30", "C 1.54 3.00 12.90", "C 1.66 2.16 14.15", "F 2.56 2.73 15.03", "F 2.16 0.90 13.84", "C 0.31 1.94 14.91", "F -0.48 1.16 14.09", "F -0.30 3.16 15.05", "C 0.40 1.27 16.32", "F 1.16 2.06 17.14", "F 1.00 0.05 16.18", "C -0.96 1.05 17.05", "F -0.72 0.39 18.21", "F -1.81 0.30 16.31", "F -1.55 2.23 17.34", "H 3.49 2.30 12.22", "H 3.54 3.90 12.94", "H 0.89 2.47 12.19", "H 1.05 3.95 13.16"]}, "run_times": ["rev-vdW-DF2 relaxation of a molecule in VASP, with the learned potential PET-MAD-S choosing the steps, 2 runs (23 atoms): 776 to 960 s each on 32 vCPUs (AMD EPYC).", "single points of a molecule in VASP, in rev-vdW-DF2, optB88-vdW, BEEF-vdW (23 atoms): 309 s on 32 vCPUs (AMD EPYC).", "single points of a molecule in VASP, in r²SCAN+rVV10 (23 atoms): 320 s on 32 vCPUs (AMD EPYC).", "rev-vdW-DF2 relaxation of a molecule in VASP, with the learned potential PET-MAD-S choosing the steps (2 atoms): 160 s on 8 vCPUs (AMD EPYC).", "single points of a molecule in VASP, in rev-vdW-DF2, optB88-vdW, BEEF-vdW (2 atoms): 206 s on 8 vCPUs (AMD EPYC).", "single points of a molecule in VASP, in r²SCAN+rVV10 (2 atoms): 183 s on 8 vCPUs (AMD EPYC).", "search over packings with the learned potential PET-MAD-S and D3, 3 runs (38 to 46 atoms): 169 to 301 s each on 16 vCPUs (AMD EPYC, Intel Xeon).", "rev-vdW-DF2 relaxation in VASP, with the learned potential PET-MAD-S choosing the steps, 17 runs (16 to 46 atoms): 473 to 1,860 s each on 16 vCPUs (AMD EPYC, Intel Xeon).", "single points in VASP, in rev-vdW-DF2, optB88-vdW, BEEF-vdW, 10 runs (16 to 46 atoms): 1,327 to 3,494 s each on 16 vCPUs (AMD EPYC, Intel Xeon).", "single points in VASP, in r²SCAN+rVV10, 6 runs (16 to 46 atoms): 1,867 to 3,759 s each on 32 vCPUs (AMD EPYC).", "single points in VASP, in rev-vdW-DF2, with spin, 3 runs (38 to 46 atoms): 860 to 1,355 s each on 16 vCPUs (AMD EPYC)."]}